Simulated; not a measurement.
{"property": "ideal shear strength", "host": "Ge", "host_structure": "diamond-cubic", "load": "shear on (1 1 1) along [1 1 -2]", "guest": "Ti on 1 of 16 Ge sites", "cell": "Ge15Ti", "series": ["The ideal strength of diamond-cubic Ge in shear on (1 1 1) along [1 1 -2], with a guest on 1 of 16 Ge sites", "The ideal strength of diamond-cubic Ge in shear on (1 1 1) along [1 1 -2], by its share of Ti on Ge sites"], "definition": "The crystal's (1 1 1) planes, whose normal is z, are sheared evenly towards [1 1 -2], which is x, with its atoms and the other five stresses relaxed. The guests form an ordered, neutral superlattice, whether or not so much would dissolve. Its planes of guests can set the peak, so a random solution's strength may be quite different. The ideal strength is the first peak of the true stress against the engineering strain, along a path that keeps the cell's periodicity and the symmetry that the load leaves. It is an upper bound for a crystal with no defects, and real ones usually fail far below it. But where a guest's first peak comes at under 65% of the strain of the pure host's, its path is followed on, and a clearly higher peak is given in its place, unless the cell keeps a strain of over 5% along the load, or a change in energy of over 0.2 eV, once it's unloaded from there.", "method": "r²SCAN, PBEsol and RPBE each relaxed the crystal and followed its own path, in VASP 6.6.1 (a patched build), in a cell of 16 atoms with 216 k-points and Gaussian smearing of 0.1 eV. All values are from plane waves to 600 eV and the PAW datasets Ge_d_GW and Ti_sv_GW. Stresses were corrected for the basis's Pulay stress. An optimiser of ours relaxed whatever the load's symmetry leaves free, until what was left should change the stress by about 1% or 0.02 GPa, though a point, even the peak, can be some 6% high where the crystal is about to give way. The highest point was then nudged, within that symmetry, and relaxed again more tightly. A fall of under 2% or 0.1 GPa isn't counted as a peak. The peak is the highest calculated point, so its strain can be off by half a step, and its stress can be about 2% low. HSE06 is a single point at r²SCAN's peak, on 8 k-points. Its stress is the slope of its energy along that path, with r²SCAN's change to the finer mesh added, so it only estimates its own peak. The runs had no spin, and at the highest stress a start from parallel moments found no lower state. With no load, the cell was also relaxed from a shake, which found nothing over 0.015 eV lower. It was then relaxed with each unlike bond of the guest pulled open by 1 Å, which found nothing over 0.01 eV lower. The pure host's path, on its own usual k-mesh, was tested near its highest stress, and further back if it was unstable there. The test took the phonons by finite displacements (Phonopy), at the 16 wavevectors of a supercell of 32 atoms with 64 k-points, and long waves in every direction from the elastic constants under that stress. It misses instabilities at other wavevectors, and any that has healed by that strain. Wavevectors are in the conventional cell's reciprocal vectors. Gaps are those on the k-mesh. There is no spin–orbit coupling, zero-point motion or temperature.", "known_errors": "Values of this sort haven't been checked against measurements. In a sample of cases, a finer k-mesh with less smearing moved most peaks by under 1%, but several metals' by up to 7%. Where a curve pauses, the mesh can also decide whether that pause counts as the first peak, and so change the value severalfold. Single points in a second code, our DFT code, on the same structures gave most peak stresses within 2%, and all over 1 GPa within 6%. Where PBEsol's peak was estimated in the same way as HSE06's, as a test, it missed that functional's own by 1% at the median, but by over 10% in a few cases. ", "doubts": ["Some of these results are doubtful; see the notes after them."], "peak_stress_GPa": {"r2SCAN": 4.84, "PBEsol": 2.64, "RPBE": 3.67, "HSE06": 5.44}, "agreement": "The methods span 2.8 GPa, or 68% of their mean size.", "strain_at_the_peak_percent": {"r2SCAN": 24.5, "PBEsol": 12.2, "RPBE": 20.4}, "how_the_path_ends": {"r2SCAN and RPBE": "The stress passes through a smooth peak.", "PBEsol": "The stress passes through a smooth peak. Followed on, it climbs to 3.36 GPa at a strain of 28.0%. But that is another structure's peak, since the cell, once unloaded from there, is left with a strain of 0.0% along the load and 6% less volume, and lies 0.85 eV below its start."}, "earlier_instability": "Whether a distortion that the path forbids sets in earlier wasn't tested. In r²SCAN, in the pure host, no tested phonon or long wave is clearly unstable at a strain of 24.5%, where the stress is 98% of its highest.", "pure_host_peak_stress_on_the_same_k_points_GPa": {"r2SCAN": 6.19, "PBEsol": 4.73, "RPBE": 4.94}, "change_from_the_pure_host_percent": {"r2SCAN": -21.7, "PBEsol": -44.3, "RPBE": -25.7}, "agreement_on_the_change": "The methods agree on the sign. They span 22.6 percentage points, or 74% of their mean size.", "unstrained_crystal": {"space_group": "F-43m (216)", "conventional_cell_to_which_the_indices_refer_as_a_mean_over_the_supercell": {"r2SCAN": {"a_ang": 5.717}, "PBEsol": {"a_ang": 5.704}, "RPBE": {"a_ang": 5.848}}, "volume_that_the_guest_adds_good_to_about_1_r2SCAN_ang3": 7.1, "structure_r2SCAN": {"cell_ang": [[-2.334, 4.043, 6.602], [-2.334, -4.043, 6.602], [4.668, 0.0, 6.602]], "atoms_ang": ["Ge 0.000 0.000 2.510", "Ge 2.330 0.000 3.304", "Ge 2.302 0.000 5.765", "Ge -1.165 -2.018 3.304", "Ge -1.151 -1.993 5.765", "Ge 1.165 -2.018 6.599", "Ge 1.166 -2.019 9.078", "Ge -1.165 2.018 3.304", "Ge -1.151 1.993 5.765", "Ge 1.165 2.018 6.599", "Ge 1.166 2.019 9.078", "Ge -2.330 0.000 6.599", "Ge -2.332 0.000 9.078", "Ge 0.000 0.000 9.903", "Ge 0.000 0.000 12.376", "Ti 0.000 0.000 0.000"]}}, "path_r2SCAN": {"columns": ["strain_percent", "stress_GPa", "energy_meV_per_atom", "volume_change_percent", "strain_along_z_percent", "the_Ge–Ge_bond_that_stretches_most_ang", "gap_eV"], "rows": ["0.0 | 0.0 | 0.0 | 0.0 | 0.0 | 2.461 | 0.43", "1.4 | 0.47 | 0.5 | 0.0 | 0.0 | 2.465 | 0.36", "3.5 | 1.16 | 3.0 | 0.0 | 0.0 | 2.472 | 0.25", "7.0 | 2.23 | 11.8 | -0.1 | 0.0 | 2.482 | 0.07", "10.5 | 3.17 | 25.8 | -0.2 | 0.1 | 2.495 | 0.02", "14.0 | 3.93 | 44.2 | -0.4 | 0.2 | 2.51 | 0.0", "17.5 | 4.49 | 66.3 | -0.6 | 0.2 | 2.524 | 0.0", "21.0 | 4.82 | 90.7 | -1.0 | 0.2 | 2.54 | 0.0", "24.5 | 4.84 | 116.1 | -1.6 | 0.1 | 2.559 | 0.0", "26.2 | 4.82 | 128.8 | -2.0 | 0.1 | 2.569 | 0.0"]}, "path_PBEsol_strain_percent_and_stress_GPa": "0.0 0.0; 1.4 0.39; 3.5 0.94; 7.0 1.8; 8.8 2.18; 10.5 2.51; 11.4 2.62; 12.2 2.64; 13.1 2.58", "path_RPBE_strain_percent_and_stress_GPa": "0.0 0.0; 1.4 0.37; 3.5 0.92; 7.0 1.78; 10.5 2.53; 14.0 3.12; 17.5 3.53; 18.4 3.6; 19.7 3.67; 20.4 3.67; 20.7 3.64; 21.0 3.4", "at_the_highest_stress_r2SCAN": {"space_group": "Cm (8)", "stresses_xx_yy_zz_yz_xz_xy_GPa_tension_positive": [-0.01, 0.0, -0.03, 0.0, 4.84, 0.0], "bonds_in_the_cell_with_their_lengths_unstrained_and_here_ang": ["2 Ge–Ge: 2.46 to 2.56", "2 Ge–Ge: 2.46 to 2.54", "2 Ge–Ge: 2.48 to 2.55", "1 Ge–Ge: 2.48 to 2.54", "2 Ge–Ge: 2.47 to 2.52", "2 Ge–Ge: 2.48 to 2.53", "1 Ge–Ge: 2.48 to 2.52", "7 more sets", "1 Ge–Ge: 2.46 to 2.43", "2 Ge–Ge: 2.46 to 2.42", "1 Ge–Ge: 2.46 to 2.41"], "structure": {"cell_ang": [[-0.623, 4.139, 6.61], [-0.623, -4.139, 6.61], [6.099, 0.0, 6.61]], "atoms_ang": ["Ge 0.703 0.000 2.481", "Ge 3.008 0.000 3.245", "Ge 3.633 0.000 5.577", "Ge -0.326 -2.068 3.375", "Ge 0.304 -2.080 5.854", "Ge 2.733 -2.055 6.600", "Ge 3.408 -2.055 9.037", "Ge -0.326 2.068 3.375", "Ge 0.304 2.080 5.854", "Ge 2.733 2.055 6.600", "Ge 3.408 2.055 9.037", "Ge -0.634 0.000 6.649", "Ge 0.019 0.000 9.087", "Ge 2.398 0.000 9.931", "Ge 3.090 0.000 12.354", "Ti -0.195 0.000 0.089"]}}, "gaps_there_on_HSE06's_mesh_eV": {"HSE06": 0.0, "r2SCAN": 0.0}, "notes_on_the_results": {"doubts": ["HSE06's estimate is rough, since on its coarser k-mesh the same estimate of r²SCAN's own stress is 21% off.", "In PBEsol the pure host peaks at a very different strain, so the change may compare unlike ways of failing.", "The functionals peak at very different strains, so they may not fail in the same way."]}, "run_times": ["r²SCAN relaxation of the crystal, in VASP, 2 runs (2 atoms): 35 to 154 s each on 16 vCPUs (AMD EPYC).", "r²SCAN relaxations of the crystal with its guest, in VASP, 2 runs (16 atoms): 2,331 to 2,661 s each on 32 vCPUs (AMD EPYC).", "r²SCAN relaxation of the crystal, in VASP (16 atoms): 3,992 s on 32 vCPUs (Intel Xeon).", "r²SCAN relaxations along the path, in VASP, 11 runs (16 atoms): 1,254 to 6,646 s each on 32 vCPUs (AMD EPYC, Intel Xeon).", "r²SCAN relaxations along the path, in VASP, 7 runs (2 atoms): 726 to 1,581 s each on 16 vCPUs (AMD EPYC, Intel Xeon).", "r²SCAN phonons and stiffness of the unstrained crystal, in VASP (32 atoms): 3,230 s on 32 vCPUs (AMD EPYC).", "r²SCAN phonons and stiffness of the strained crystal, in VASP (32 atoms): 5,854 s on 32 vCPUs (Intel Xeon).", "r²SCAN single point at the peak, and a trial of moments, in VASP (16 atoms): 2,051 s on 32 vCPUs (AMD EPYC).", "HSE06 single point at the peak, in VASP (16 atoms): 4,359 s on 32 vCPUs (AMD EPYC).", "r²SCAN single point at the peak, in VASP (16 atoms): 178 s on 32 vCPUs (AMD EPYC).", "PBEsol relaxation of the crystal, in VASP, 2 runs (16 atoms): 609 to 2,608 s each on 32 vCPUs (AMD EPYC, Intel Xeon).", "PBEsol relaxations along the path, in VASP, 12 runs (16 atoms): 1,128 to 6,619 s each on 32 vCPUs (AMD EPYC, Intel Xeon).", "PBEsol relaxation of the crystal, in VASP (2 atoms): 47 s on 16 vCPUs (AMD EPYC).", "PBEsol relaxations along the path, in VASP (2 atoms): 526 s on 16 vCPUs (AMD EPYC).", "RPBE relaxation of the crystal, in VASP (16 atoms): 1,635 s on 32 vCPUs (AMD EPYC).", "RPBE relaxations along the path, in VASP, 15 runs (16 atoms): 1,446 to 8,226 s each on 32 vCPUs (AMD EPYC, Intel Xeon).", "RPBE relaxation of the crystal, in VASP (2 atoms): 286 s on 16 vCPUs (AMD EPYC).", "RPBE relaxations along the path, in VASP (2 atoms): 551 s on 16 vCPUs (AMD EPYC)."]}